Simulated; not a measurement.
{"formula": "MgNi2Si", "space_group": "P6_3/mmc", "property": "Bader charges", "method": {"name": "r²SCAN, with Bader's analysis of the density", "program": "our DFT code", "known_error": "In our tests on over 100 crystals, our DFT code's and VASP's mean charges of an element differed by 0.01 e in the median, and by about 0.3 e at most, in perchlorates, where our DFT code's match a calculation with all the electrons."}, "notes": ["A Bader charge is not an oxidation state: in a salt it's usually smaller, and in an alloy it also counts how the atoms share the space.", "Our own script averages the atoms' charges, and gives any maximum of the density on a bond between two like atoms of a non-metal or metalloid to those atoms.", "Electrons between the atoms, as in an electride, count as an atom's unless the density has a maximum there."], "values": {"mean_charges_e": {"Mg": 1.61, "Ni": -0.85, "Si": 0.09}, "mean_basin_volumes_Å3": {"Mg": 5.5, "Ni": 15.9, "Si": 15.3}}, "structure": {"cell": {"a": 3.868, "c": 8.13}, "sites": [["Mg", "2c", "1/3", "2/3", 0.25], ["Ni", "4f", "1/3", "2/3", 0.5716], ["Si", "2a", 0, 0, 0]], "relaxed_in": "r²SCAN", "starting_structure": "a guess, made by putting other elements into another crystal's structure, and relaxing or resizing it with learned potentials"}, "ground_state": {"method": "r²SCAN", "program": "our DFT code", "energy_above_hull_meV_per_atom": 83, "magnetic_order": "none"}, "run_times": {"this_property": ["Our DFT code, r²SCAN single point with Bader charges (8 atoms, 1,014 k-points): 25 s on 4 vCPUs (Intel Xeon)."]}}